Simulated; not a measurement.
{"formula": "CaCoPN", "space_group": "P4/nmm", "property": "Bader charges", "method": {"name": "r²SCAN, with Bader's analysis of the density", "program": "our DFT code", "known_error": "In our tests on over 100 crystals, our DFT code's and VASP's mean charges of an element differed by 0.01 e in the median, and by about 0.3 e at most, in perchlorates, where our DFT code's match a calculation with all the electrons."}, "notes": ["A Bader charge is not an oxidation state: in a salt it's usually smaller, and in an alloy it also counts how the atoms share the space.", "Our own script averages the atoms' charges, and gives any maximum of the density on a bond between two like atoms of a non-metal or metalloid to those atoms.", "Electrons between the atoms, as in an electride, count as an atom's unless the density has a maximum there."], "structure": {"origin_choice": 2, "cell": {"a": 3.612, "c": 8.065}, "sites": [["Ca", "2c", 0.25, 0.25, 0.3494], ["Co", "2a", 0.75, 0.25, 0], ["P", "2c", 0.25, 0.25, 0.8479], ["N", "2c", 0.25, 0.25, 0.6448]], "relaxed_in": "r²SCAN", "starting_structure": "a guess, made by putting other elements into another crystal's structure, and relaxing or resizing it with learned potentials"}, "values": {"mean_charges_e": {"Ca": 1.49, "Co": 0.04, "P": 0.51, "N": -2.04}, "mean_basin_volumes_Å3": {"Ca": 11.9, "Co": 11.5, "P": 12.5, "N": 16.7}}, "ground_state": {"method": "r²SCAN", "program": "our DFT code", "energy_above_hull_meV_per_atom": 0, "magnetic_order": "none"}, "run_times": {"this_property": ["Our DFT code, r²SCAN single point with Bader charges (8 atoms, 784 k-points): 18 s on 4 vCPUs (AMD EPYC)."]}}